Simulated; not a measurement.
{"formula": "Ba3Sr2Si2N6", "space_group": "C2/c", "property": "orbital make-up of the electronic states", "method": {"name": "r²SCAN, with Löwdin's projections of the states", "program": "our DFT code", "known_error": "In our tests on 61 crystals, our DFT code and VASP agreed within 0.05 eV on a centre and 1 point on a share nine times in ten, but another choice of orbitals often changes a share by 10 to 60% of itself, and typically moves a centre by 0.1 eV, or by 0.3 for an early metal's d and 0.7 for a metal's p."}, "notes": ["Our DFT code projects the states on free atoms' orbitals, made orthogonal by Löwdin's method, and our own script averages over energy, so counts and shares are approximate.", "A shell's centre is the mean energy of the middle 80% of its filled states, over all its element's atoms, and its marks are the means around their 10% and 90% points. Its count includes its share of the bonds, so a formally empty shell has one too.", "What a shell has below the lowest energy that is counted, as in the 2s bands of N, O and F, is left out, so its count can be short.", "Energies are from the valence-band top, and states are counted down to −12 eV, or −17 for Ba 5p. A shell may have gaps between its marks, so its centre is a mean and needn't be a level. Weight in a distant band can pull a mark far out, and the centre too.", "The shares of the highest filled and the lowest empty state are means over any states that are degenerate with them. Those within 0.3 eV can differ, since a flatter band nearby can outweigh that state.", "The empty d shells of Ba and Sr are projected on for the shares, and not for the counts.", "The d shells of Ba and Sr are wide enough to take in part of the neighbours' states, so their weight in the filled states can be too high.", "These states are calculated without spin–orbit coupling, which would split Ba 5p.", "The remaining notes are on the crystal's structure and ground state.", "The gap in r²SCAN is typically 20 to 30% too narrow, by our tests."], "caution": "Some of these results are doubtful; see the notes after them.", "structure": {"cell": {"a": 10.289, "b": 6.895, "c": 13.564, "beta": 100.5}, "sites": [["Ba", "4e", 0, 0.1032, 0.25], ["Ba", "8f", 0.0576, 0.2336, 0.9918], ["Sr", "8f", 0.1548, 0.4377, 0.7128], ["Si", "8f", 0.2235, 0.3561, 0.4241], ["N", "8f", 0.0683, 0.4482, 0.3744], ["N", "8f", 0.1601, 0.0841, 0.6509], ["N", "8f", 0.2168, 0.0943, 0.4447]], "relaxed_in": "r²SCAN", "starting_structure": "a guess, made by putting other elements into another crystal's structure, and relaxing or resizing it with learned potentials"}, "values": {"filled_shells": {"Ba 5p": {"electrons_per_atom": 5.9, "centre_eV": -12.43, "lower_mark_eV": -13.7, "upper_mark_eV": -11.6}, "Si 3p": {"electrons_per_atom": 1.2, "centre_eV": -3.54, "lower_mark_eV": -6.9, "upper_mark_eV": -2.1}, "N 2p": {"electrons_per_atom": 4.6, "centre_eV": -1.83, "lower_mark_eV": -4.5, "upper_mark_eV": -0.5}}, "shares_within_0.3_eV_of_the_valence_band_top_percent": {"N 2p": 84, "Ba 5d": 7, "Sr 4d": 5, "the rest": 5}, "shares_within_0.3_eV_of_the_conduction_band_bottom_percent": {"Sr 4d": 26, "Ba 5d": 23, "N 2p": 9, "the rest": 43}, "shares_of_the_highest_filled_state_percent": {"N 2p": 88, "Sr 4d": 4, "Ba 5d": 4, "the rest": 4}, "shares_of_the_lowest_empty_state_percent": {"Sr 4d": 25, "Ba 5d": 16, "N 2p": 4, "the rest": 54}}, "ground_state": {"method": "r²SCAN", "program": "our DFT code", "energy_above_hull_meV_per_atom": 0, "magnetic_order": "none"}, "notes_on_the_results": {"notes": ["The highest energy at which Ba 5p holds most of the states is −11.51 eV, and the next band begins 5.55 eV above that.", "The rest of the states lies in shells that aren't named, such as most elements' outer s, or in no orbital, as between the atoms. At the conduction-band bottom it is so large that the named shells are a poor description. Most metals' empty p shells aren't projected on, so their neighbours' counts and shares take in part of that weight."]}, "run_times": {"this_property": ["Our DFT code, r²SCAN single point with density of states, 2 runs (26 atoms, 75 k-points, 500-point k-mesh for the density of states): 64 to 75 s each on 16 vCPUs (AMD EPYC).", "Of these, the runs added for the analysis of the shells (methods run: r²SCAN) used 17 vCPU-minutes.", "Of these, the runs added for the analysis of the band edges (methods run: r²SCAN) used 20 vCPU-minutes.", "A calculation may also rest on runs that weren't added for it."]}}